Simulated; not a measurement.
{"property": "how strain changes a point defect's energies", "host": "polar orthorhombic HfO2", "formula": "HfO2", "defect": "W on a site of Hf", "symbol": "W_Hf", "method": "Plane-wave PAW DFT in our DFT code, in a supercell of 144 sites with one k-point away from Γ, Gaussian smearing of 0.01 eV and no symmetry, at 0 K and without vibrations, dispersion or spin–orbit coupling. Each charge starts from its own lowest site, structure and spin, which a search of many sites, rebonded shapes and random moves had found in r²SCAN and HSE06, without strain and with an older build. HSE06 relaxed the atoms to 0.005 eV/Å without strain, and to 0.01 at each strain of the series. DD-r²SCAN and r²SCAN each moved the atoms again, without strain. Each method has its own lattice and elastic constants, and its cutoff's middle is 510 eV in HSE06, 570 eV in DD-r²SCAN and 570 eV in r²SCAN. DD-r²SCAN is a dielectric-dependent global hybrid on r²SCAN, whose 21.2% of exact exchange is the inverse of r²SCAN's optical permittivity. Each relaxed cell was searched for lower electronic states, with an open shell's net spin held. A strained one starts from the unstrained structure and magnetic order, so another form may come lower under strain. Dipoles come from the stress less the perfect supercell's, averaged over the defect's own symmetry. Charged formation energies have Kumagai and Oba's correction, with r²SCAN's static permittivity and its slope in the strain. Their dipoles take the band edge's own slope, in place of the program's estimated offset.", "known_error": "Against measurements, and as a share of their mean size, HSE06 missed the volumes of 12 dopants in Si, Ge, GaAs and diamond by 20% on average, the pressure shifts of 16 levels in Si, Ge, GaAs and InP by 19%, and the traceless dipoles of 6 defects in Si and diamond by 26%, with every clear sign right. Most of those levels' shifts are largely the band's own. No other host was checked, and so no oxide or nitride.", "definitions": "Strain and stress are positive in tension. The conventional cell's a lies along x and its b in the plane of x and y, and tensors are listed as xx, yy, zz, yz, xz and xy. The elastic dipole is minus the formation energy's slope in the strain, with the atoms' chemical potentials fixed. The relaxation volume is that energy's slope in the pressure, where 1 Å³ is 6.24 meV/GPa. It's the crystal's change of volume at a fixed number of sites. An atom's listed neighbours are only its nearest, and may leave out bonds that are over about a tenth longer. A charged defect's values depend on where its electrons go, and have the Fermi level tied to the valence band's top unless they name the conduction band. Where a strain splits either edge, dipoles and slopes take its mean, while the series takes the highest valence state and the lowest conduction one. Under biaxial strain the crystal is a film on the named plane with a free face, and under uniaxial stress a bar along the named direction with free sides, both by linear elasticity. The values hold only for the printed form and its copies under the host's symmetry. Any form on an unlike site or along an unlike bond wasn't strained, though it can lie close in energy and have slopes of the other sign.", "notes": ["By the search it can also take the charge -6, -4, -3 and -1, at which it wasn't strained.", "All the methods share a supercell and k-point that needn't have the host's symmetry. Where an unpaired electron has nearly equal orbitals to choose from, that can pick one or turn the dipole.", "At a biaxial strain of +2% in HSE06, the charge +2 may have changed its form, as an atom moved 0.39 Å and its energy is 16 meV higher than the stresses account for.", "At a biaxial strain of +2% in HSE06, the charge +1 may have changed its form, as an atom moved 0.31 Å and its energy is 24 meV higher than the stresses account for."], "host_crystal": {"space_group": "Pca2_1", "a_b_c_Å": {"HSE06": [5.245, 5.034, 5.061], "DD-r²SCAN": [5.226, 5.017, 5.043], "r²SCAN": [5.246, 5.03, 5.059]}, "volume_per_atom_Å3": {"HSE06": 11.14, "DD-r²SCAN": 11.02, "r²SCAN": 11.12}, "bulk_modulus_GPa": {"HSE06": 222, "DD-r²SCAN": 235, "r²SCAN": 223}, "elastic_constants_in_HSE06_GPa": {"C11": 384, "C12": 146, "C13": 108, "C22": 425, "C23": 134, "C33": 416, "C44": 100, "C55": 93, "C66": 137}, "band_gap_eV": {"HSE06": 6.09, "DD-r²SCAN": 6.9, "r²SCAN": 4.94}, "gap_under_pressure_meV_per_GPa": {"HSE06": 8.8, "DD-r²SCAN": 11.3, "r²SCAN": 11.1}, "dipole_to_add_per_unit_charge_for_the_conduction_band_in_HSE06_eV": [-0.1, 2.9, 3.4, 0.0, 0.0, 0.0]}, "states": [{"charge": 2, "net_spin_μB": 0, "structure_in_HSE06": {"point_group_within_0.1_Å": "1", "in_words": "One W has 7 O at 1.81 to 2.17 Å, and lies on a site of Hf, which in the perfect crystal has 7 neighbours at a mean 2.15 Å.", "nearest_atoms_Å": ["W 0.00 0.00 0.00", "O -0.80 1.50 -0.62", "O 0.90 -1.24 -1.19", "O -1.25 -0.91 1.19", "O 0.46 0.96 1.67", "O 1.68 0.93 -0.60", "O -1.54 -0.90 -1.21", "O 1.23 -1.30 1.22"]}, "Bader_charges_and_volumes_in_HSE06": "W +3.24 e and 8.5 Å³; the perfect host's Hf +2.78 e and 9.7 Å³; the perfect host's O -1.39 e and 11.9 Å³", "elastic_dipole_eV": {"HSE06": [0.4, -9.8, -7.4, 1.0, -0.6, -2.5], "DD-r²SCAN": [-1.1, -10.9, -8.3, 1.1, -0.7, -2.4], "r²SCAN": [-0.2, -9.5, -7.4, 1.0, -0.5, -2.3]}, "relaxation_volume_Å3": {"HSE06": -3.8, "DD-r²SCAN": -4.5, "r²SCAN": -3.9}, "relaxation_volume_with_the_Fermi_level_at_the_conduction_band_Å3": {"HSE06": -0.9, "DD-r²SCAN": -0.8, "r²SCAN": -0.3}, "slopes_of_the_formation_energy": {"meV_per_%_of_biaxial_strain": {"(0 0 1)": {"HSE06": 52, "DD-r²SCAN": 71, "r²SCAN": 53}}, "meV_per_%_of_strain_under_uniaxial_stress": {"[1 0 0]": {"HSE06": -45, "DD-r²SCAN": -36, "r²SCAN": -39}}}}, {"charge": 1, "net_spin_μB": 1, "structure_in_HSE06": {"point_group_within_0.04_Å": "1", "in_words": "One W has 7 O at 1.93 to 2.19 Å, and lies on a site of Hf, which in the perfect crystal has 7 neighbours at a mean 2.15 Å. The largest moments, in μB, are 0.76 on W.", "nearest_atoms_Å": ["W 0.00 0.00 0.00", "O -0.89 1.56 -0.71", "O 0.45 0.93 1.68", "O 0.94 -1.27 -1.23", "O 1.65 0.96 -0.68", "O -1.36 -0.93 1.24", "O -1.56 -0.94 -1.23", "O 1.19 -1.36 1.23"]}, "Bader_charges_and_volumes_in_HSE06": "W +2.90 e and 9.6 Å³", "elastic_dipole_eV": {"HSE06": [-3.9, -8.4, -6.7, -0.1, -0.5, -1.2], "DD-r²SCAN": [-4.4, -8.8, -6.9, -0.1, -0.6, -1.2], "r²SCAN": [-3.6, -7.7, -6.3, -0.1, -0.5, -1.1]}, "relaxation_volume_Å3": {"HSE06": -4.5, "DD-r²SCAN": -4.5, "r²SCAN": -4.1}, "relaxation_volume_with_the_Fermi_level_at_the_conduction_band_Å3": {"HSE06": -3.1, "DD-r²SCAN": -2.7, "r²SCAN": -2.4}, "slopes_of_the_formation_energy": {"meV_per_%_of_biaxial_strain": {"(0 0 1)": {"HSE06": 84, "DD-r²SCAN": 90, "r²SCAN": 76}}, "meV_per_%_of_strain_under_uniaxial_stress": {"[1 0 0]": {"HSE06": 4, "DD-r²SCAN": 5, "r²SCAN": 2}}}}, {"charge": 0, "net_spin_μB": 2, "structure_in_HSE06": {"point_group_within_0.04_Å": "1", "in_words": "One W has 7 O at 2.04 to 2.25 Å, and lies on a site of Hf, which in the perfect crystal has 7 neighbours at a mean 2.15 Å. The largest moments, in μB, are 1.54 on W.", "nearest_atoms_Å": ["W 0.00 0.00 0.00", "O -0.92 -1.67 -0.73", "O 0.50 -1.02 1.69", "O -1.43 0.93 1.22", "O 1.00 1.32 -1.27", "O 1.67 -1.03 -0.77", "O 1.17 1.34 1.22", "O -1.58 0.94 -1.29"]}, "Bader_charges_and_volumes_in_HSE06": "W +2.51 e and 11.0 Å³", "elastic_dipole_eV": {"HSE06": [-3.8, -3.3, -3.4, -0.2, -0.6, -0.2], "DD-r²SCAN": [-3.6, -3.1, -3.1, -0.2, -0.5, -0.3], "r²SCAN": [-3.4, -2.8, -2.9, -0.2, -0.5, -0.3]}, "relaxation_volume_Å3": {"HSE06": -2.5, "DD-r²SCAN": -2.2, "r²SCAN": -2.2}, "slopes_of_the_formation_energy": {"meV_per_%_of_biaxial_strain": {"(0 0 1)": {"HSE06": 51, "DD-r²SCAN": 48, "r²SCAN": 45}}, "meV_per_%_of_strain_under_uniaxial_stress": {"[1 0 0]": {"HSE06": 22, "DD-r²SCAN": 22, "r²SCAN": 20}}}}], "levels": [{"transition": "(+2/+1)", "above_the_valence_band_eV": {"HSE06": 3.0, "DD-r²SCAN": 3.3, "r²SCAN": 2.39}, "growth_of_its_distance_from_the_valence_band_meV_per_GPa": {"HSE06": -4, "DD-r²SCAN": 0, "r²SCAN": -2}, "growth_of_its_distance_from_the_conduction_band_meV_per_GPa": {"HSE06": 13, "DD-r²SCAN": 12, "r²SCAN": 13}}, {"transition": "(+1/0)", "above_the_valence_band_eV": {"HSE06": 3.43, "DD-r²SCAN": 3.73, "r²SCAN": 2.74}, "growth_of_its_distance_from_the_valence_band_meV_per_GPa": {"HSE06": 12, "DD-r²SCAN": 14, "r²SCAN": 12}, "growth_of_its_distance_from_the_conduction_band_meV_per_GPa": {"HSE06": -3, "DD-r²SCAN": -3, "r²SCAN": -1}}], "agreement_of_the_methods": "Each of the defect's volumes and slopes has 3 methods. Of the 13 that aren't close to zero, they agree on every sign, and their range is a median 16% of the largest size. They agree on the order of the charges' volumes. With r²SCAN in VASP at 600 eV, on the same lattice, elastic constants and k-points, the relaxation volume of the charge 0 is -2.2 Å³ against -2.2, which differs by 0% of the host's volume per atom. Its dipole's components change by up to 0.1 eV and its principal values by 0.1, of at most 3.9.", "series_in_HSE06": {"hydrostatic_pressure": {"volume_change_%": [-1.5, 0.0, 1.5], "pressure_GPa": [3.48, 0.0, -3.15], "band_gap_eV": [6.121, 6.085, 6.062], "charge_+2": {"change_in_formation_energy_meV": [-89, 0, 58], "the_same_at_the_conduction_band_meV": [-18, 0, 11], "mean_distance_from_W_to_its_5_nearest_O_Å": [1.941, 1.939, 1.935]}, "charge_+1": {"change_in_formation_energy_meV": [-98, 0, 84], "the_same_at_the_conduction_band_meV": [-62, 0, 61], "mean_distance_from_W_to_its_5_nearest_O_Å": [1.998, 2.0, 2.0]}, "charge_0": {"change_in_formation_energy_meV": [-52, 0, 53], "mean_distance_from_W_to_its_7_nearest_O_Å": [2.101, 2.111, 2.121]}, "(+2/+1)_above_the_valence_band_eV": [2.988, 2.996, 3.023], "(+1/0)_above_the_valence_band_eV": [3.478, 3.433, 3.401]}, "biaxial_strain_on_(0 0 1)": {"strain_%": [-2.0, -1.0, 0.0, 1.0, 2.0], "stress_GPa": [-10.51, -5.04, 0.0, 4.52, 8.34], "volume_change_per_unit_strain": 1.42, "band_gap_eV": [6.093, 6.098, 6.085, 6.081, 6.102], "rise_of_the_valence_top_beyond_its_mean_slope_meV": [17, -2, 0, -3, -18], "charge_+2": {"change_in_formation_energy_meV": [-116, -68, 0, 22, -75], "the_same_at_the_conduction_band_meV": [-101, -43, 0, 14, -42], "mean_distance_from_W_to_its_5_nearest_O_Å": [1.944, 1.942, 1.939, 1.933, 1.898]}, "charge_+1": {"change_in_formation_energy_meV": [-170, -92, 0, 71, 68], "the_same_at_the_conduction_band_meV": [-163, -79, 0, 67, 85], "mean_distance_from_W_to_its_5_nearest_O_Å": [1.997, 1.999, 2.0, 1.997, 1.971]}, "charge_0": {"change_in_formation_energy_meV": [-109, -52, 0, 49, 95], "mean_distance_from_W_to_its_7_nearest_O_Å": [2.091, 2.101, 2.111, 2.121, 2.133]}, "(+2/+1)_above_the_valence_band_eV": [2.942, 2.973, 2.996, 3.045, 3.14], "(+1/0)_above_the_valence_band_eV": [3.494, 3.472, 3.433, 3.41, 3.459]}, "uniaxial_stress_along_[1 0 0]": {"strain_%": [-1.0, 0.0, 1.0], "stress_GPa": [-3.36, 0.0, 3.11], "volume_change_per_unit_strain": 0.54, "band_gap_eV": [6.071, 6.085, 6.102], "charge_+2": {"change_in_formation_energy_meV": [40, 0, -55], "the_same_at_the_conduction_band_meV": [11, 0, -22], "mean_distance_from_W_to_its_5_nearest_O_Å": [1.943, 1.939, 1.934]}, "charge_+1": {"change_in_formation_energy_meV": [-6, 0, -1], "the_same_at_the_conduction_band_meV": [-21, 0, 16], "mean_distance_from_W_to_its_5_nearest_O_Å": [2.001, 2.0, 1.997]}, "charge_0": {"change_in_formation_energy_meV": [-24, 0, 21], "mean_distance_from_W_to_its_7_nearest_O_Å": [2.106, 2.111, 2.115]}, "(+2/+1)_above_the_valence_band_eV": [2.95, 2.996, 3.051], "(+1/0)_above_the_valence_band_eV": [3.415, 3.433, 3.454]}}, "run_times": ["HSE06 relaxation and search for lower states of the perfect supercell, in our DFT code (144 atoms): 43 s on one H200.", "HSE06 relaxation and search for lower states, in our DFT code, 3 runs (144 atoms): 41 to 62 s each on one H200.", "HSE06 relaxations and searches for lower states under strain of the perfect supercell, in our DFT code, 3 runs (144 atoms): 71 to 142 s each on one H200.", "HSE06 relaxations and searches for lower states under strain, in our DFT code, 3 runs (144 atoms): 242 to 565 s each on one H200.", "DD-r²SCAN relaxation and search for lower states of the perfect supercell, in our DFT code (144 atoms): 57 s on one H100.", "DD-r²SCAN relaxation and search for lower states, in our DFT code, 3 runs (144 atoms): 48 to 74 s each on one H200.", "r²SCAN relaxation and search for lower states of the perfect supercell, in our DFT code (144 atoms): 171 s on 16 vCPUs (AMD EPYC).", "r²SCAN relaxation and search for lower states, in our DFT code, 3 runs (144 atoms): 216 to 454 s each on 16 vCPUs (AMD EPYC)."]}